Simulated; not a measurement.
{"series": "Core-level shifts of the host's atoms around a guest on a site of Ga next to an interstitial Li in β-Ga₂O₃", "what_changes": "the guest and the charge, and with them at times the shape or the kind of site", "about": "These values are gathered from the members' own records, and the series may have further members that aren't given here. A pair of members is compared in the methods that have both. The methods disagree on it if two put it in opposite orders, each by more than any stated margin, and it's otherwise too close to tell if one is within that margin. Signs are counted likewise. A percentage is null where the mean size is within the margin. Agreement between methods doesn't show that they're right.", "quantities": [{"quantity": "the O 1s shift of any O that is bonded to H, or else of the defect's own O, or else of the one whose bonds it changes most, or if our count of bonds finds none, of the one within 5.5 Å that has the largest initial-state shift, against its own site in the perfect crystal (or, if it's on none, the mean of the sites), in eV", "methods_and_checks": ["Each is a ΔSCF shift in VASP, with a whole core hole, on r²SCAN's structure in a cell of 170 sites, and is positive for a higher binding energy. A small v is a vacancy. This method missed its lab check: r²SCAN's shifts of hosts' atoms were a mean 56% off those measured for the same bonds at surfaces, at interfaces and in films, mostly too large at charged defects and too small at neutral ones, and its shifts of guests were 89% off. That of Si–H in silicon had the wrong sign, and no metal's line was checked."], "members": [{"member": "Al_Ga–Li_i(+1)", "note": "The O is on or near a site of its own, 1.8 Å from the nearest part of the defect, and has 1 Li at 1.76 Å, 2 Ga at 1.90 to 2.00 Å and 1 Al at 1.92 Å. The site of Ga that holds Al is of kind 2 of 2, which has 6 O at 1.94 to 2.07 Å in the perfect crystal.", "r²SCAN": 0.68, "HSE06": 0.69, "PBEsol": 0.64}, {"member": "Be_Ga–Li_i(0)", "note": "The O is on or near a site of its own, 1.6 Å from the nearest part of the defect, and has 1 Be at 1.59 Å, 1 Li at 1.79 Å and 2 Ga at 1.97 Å. The site of Ga that holds Be is of kind 1 of 2, which has 4 O at 1.84 to 1.87 Å in the perfect crystal.", "r²SCAN": 0.19, "HSE06": 0.19, "PBEsol": 0.16}, {"member": "Ca_Ga–Li_i(0)", "note": "The O is on or near a site of its own, 1.8 Å from the nearest part of the defect, and has 1 Li at 1.79 Å, 2 Ga at 1.83 to 1.95 Å and 1 Ca at 2.23 Å. The site of Ga that holds Ca is of kind 2 of 2, which has 6 O at 1.94 to 2.07 Å in the perfect crystal. Another O's initial-state shift in r²SCAN is the other way, +0.28 eV against this one's -0.44.", "r²SCAN": -0.27, "HSE06": -0.27, "PBEsol": -0.27}, {"member": "In_Ga–Li_i(+1)", "note": "The O is on or near a site of its own, 1.8 Å from the nearest part of the defect, and has 1 Li at 1.81 Å, 2 Ga at 1.86 to 2.02 Å and 1 In at 2.12 Å. The site of Ga that holds In is of kind 2 of 2, which has 6 O at 1.94 to 2.07 Å in the perfect crystal.", "r²SCAN": 0.51, "HSE06": 0.53, "PBEsol": 0.47}, {"member": "Li_Ga–Li_i(-1)", "note": "The O is on or near a site of its own, 1.8 Å from the nearest part of the defect, and has 2 Ga at 1.79 Å and 1 Li at 1.83 Å. The site of Ga that holds Li is of kind 2 of 2, which has 6 O at 1.94 to 2.08 Å in the perfect crystal.", "r²SCAN": -1.26, "HSE06": -1.3, "PBEsol": -1.21}, {"member": "Zn_Ga–Li_i(0)", "note": "The O is on or near a site of its own, 1.9 Å from the nearest part of the defect, and has 2 Ga at 1.81 Å and 1 Zn at 1.91 Å. The site of Ga that holds Zn is of kind 2 of 2, which has 6 O at 1.94 to 2.07 Å in the perfect crystal. Another O's initial-state shift in r²SCAN is the other way, +0.27 eV against this one's -0.47.", "r²SCAN": -0.39, "HSE06": -0.42, "PBEsol": -0.36}], "agreement": {"margin": 0.1, "all methods": {"on_each_member's_sign": {"agree": 6, "disagree": 0}, "on_each_pair's_order": {"agree": 14, "disagree": 0, "too_close_to_tell": 1}}, "HSE06 against r²SCAN": {"on_each_member's_sign": {"agree": 6, "disagree": 0}, "on_each_pair's_order": {"agree": 15, "disagree": 0}, "mean_difference": -0.00667, "mean_absolute_difference_as_percent_of_the_mean_size": 3.0, "mean_absolute_difference_in_changes_between_members_as_percent_of_their_mean_size": 3.3}, "PBEsol against r²SCAN": {"on_each_member's_sign": {"agree": 6, "disagree": 0}, "on_each_pair's_order": {"agree": 14, "disagree": 0, "too_close_to_tell": 1}, "mean_difference": -0.005, "mean_absolute_difference_as_percent_of_the_mean_size": 5.8, "mean_absolute_difference_in_changes_between_members_as_percent_of_their_mean_size": 5.4}}}]}